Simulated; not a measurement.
{"property": "segregation of a dopant, solute or vacancy to a planar fault", "host": "Nb", "host_structure": "bcc", "fault": "top of the slip by 1/2[1 -1 1] on (1 1 0)", "guest": "Cu on a site of Nb", "series": ["Guests on sites of Nb at the top of the slip by 1/2[1 -1 1] on (1 1 0) in bcc Nb"], "definition": "A segregation energy is that of the cell with the guest at a site, less that with it at the reference, 10.6 Å from the fault's middle. A negative one means that the fault binds the guest. The crystal has slipped by 0.50 of the vector, where its energy is highest, so a negative one lowers the barrier to slip.", "method": "r²SCAN, with plane waves and PAW, in a fixed periodic cell of 108 sites, in which the faults lie 21 Å apart and the guest 9.3 Å from its images. The learned potential PET-MAD, which knows no charge, relaxed 15 starts, with the guest or its neighbours pushed off each site. r²SCAN relaxed every atom, from each ideal site, keeping each start's symmetry, with each atomic plane's centre held sideways. The plane waves faded out smoothly about a cutoff of 450 eV, with Gaussian smearing of 0.2 eV, and energies are taken to zero width. It was relaxed on 4×3×1 k-points, and its energy is on 7×6×2 (generalised). The DFT code's search for lower electronic states ran on each final structure, on the coarser mesh, and included magnetic ones. PBEsol and RPBE repeated the main sites as single points on r²SCAN's structures, at 360 and 360 eV. The structures were scaled by 0.991 for PBEsol and 1.008 for RPBE, which brings the pure host to that functional's own volume. There is no spin–orbit coupling, and no vibration or temperature. Neighbours are listed out to 3.49 Å, or to 1.22 times the nearest one's distance if that is more.", "known_errors": "These segregation energies haven't been checked against measurements. Wider or longer cells, or denser k-meshes, moved the energies of ten substitutional solutes in nonmagnetic elemental metals by 0.005 eV (5%) on average, and at most by 0.02. Larger cells weren't tried in compounds. A search with three times the starts and no symmetry changed one of 13 cases drawn at random, none of them an interstitial, by over 0.01 eV. That was Ni in TiN, by 0.06, which can leave its site in several directions. A metal's expansion is an estimate, corrected by the finer mesh's stress and a guessed stiffness, and can differ by 0.05 Å from its relaxed structure's.", "segregation_energy_on_the_site_nearest_the_fault's_middle_eV": {"r2SCAN": -0.022, "PBEsol": -0.002, "RPBE": -0.011}, "agreement": "A method is within 0.01 of zero, so the sign is unsure. They span 0.02, or 171% of their mean size.", "sites": [{"height_ang": -1.25, "segregation_energy_eV": {"r2SCAN": -0.022, "PBEsol": -0.002, "RPBE": -0.011}, "r2SCAN": {"without_the_guest": {"neighbours_ang": "4 Nb at 2.861, 2 Nb at 2.868, 2 Nb at 2.882, 2 Nb at 3.304, 2 Nb at 3.310", "bader_charge_e": -0.02}, "neighbours_ang": "1 Nb at 2.729, 1 Nb at 2.734, 1 Nb at 2.742, 1 Nb at 2.760, 2 Nb at 2.865, 1 Nb at 2.889, 1 Nb at 2.894, 2 Nb at 3.183, 1 Nb at 3.265, 1 Nb at 3.280", "move_off_the_site_ang": 0.19, "bader_charge_e": -0.9, "segregation_on_the_coarser_mesh_eV": -0.033}}, {"height_ang": -3.6, "segregation_energy_eV": {"r2SCAN": 0.118, "PBEsol": 0.126, "RPBE": 0.105}, "r2SCAN": {"without_the_guest": {"neighbours_ang": "2 Nb at 2.846, 4 Nb at 2.861, 2 Nb at 2.868, 2 Nb at 3.291, 2 Nb at 3.304, 2 Nb at 3.310", "bader_charge_e": 0.02}, "neighbours_ang": "1 Nb at 2.821, 2 Nb at 2.832, 2 Nb at 2.837, 1 Nb at 2.852, 2 Nb at 2.857, 1 Nb at 3.257, 1 Nb at 3.264, 1 Nb at 3.269, 1 Nb at 3.287, 1 Nb at 3.295, 1 Nb at 3.303", "move_off_the_site_ang": 0.01, "bader_charge_e": -0.84, "segregation_on_the_coarser_mesh_eV": 0.12}}, {"height_ang": -5.91, "segregation_energy_eV": {"r2SCAN": 0.039}, "r2SCAN": {"without_the_guest": {"neighbours_ang": "2 Nb at 2.846, 6 Nb at 2.862, 2 Nb at 3.291, 4 Nb at 3.305", "bader_charge_e": 0.01}, "neighbours_ang": "1 Nb at 2.830, 2 Nb at 2.837, 4 Nb at 2.841, 1 Nb at 2.851, 1 Nb at 3.269, 3 Nb at 3.277, 1 Nb at 3.285, 1 Nb at 3.295", "move_off_the_site_ang": 0.01, "bader_charge_e": -0.87, "segregation_on_the_coarser_mesh_eV": 0.047}}, {"height_ang": -8.25, "segregation_energy_eV": {"r2SCAN": 0.004}, "r2SCAN": {"without_the_guest": {"neighbours_ang": "8 Nb at 2.862, 6 Nb at 3.305", "bader_charge_e": 0.0}, "neighbours_ang": "3 Nb at 2.842, 5 Nb at 2.849, 3 Nb at 3.281, 3 Nb at 3.285", "move_off_the_site_ang": 0.0, "bader_charge_e": -0.88, "segregation_on_the_coarser_mesh_eV": 0.008}}, {"height_ang": -10.59, "role": "the reference", "stands_at_eV": 0.0, "r2SCAN": {"without_the_guest": {"neighbours_ang": "8 Nb at 2.861, 6 Nb at 3.304", "bader_charge_e": 0.0}, "neighbours_ang": "2 Nb at 2.840, 2 Nb at 2.845, 4 Nb at 2.852, 4 Nb at 3.278, 2 Nb at 3.285", "move_off_the_site_ang": 0.0, "bader_charge_e": -0.87}}], "change_in_the_fault's_energy_for_each_percent_of_those_sites_mJ_per_m2": {"about": "It's an estimate for dilute guests spread at random, with no segregation. One part sums the energies on the 6 atomic planes of Nb nearest the fault, and is uncertain by about 0.6, from the reference alone. The other is from the fault's own stress, as each per cent changes the lattice by −0.108%, taken as alike along all axes.", "r2SCAN": 3.6, "its_parts": {"from_the_sites": 5.6, "from_the_lattice": -2.0}}, "relaxation_volume_at_the_reference_from_the_cell's_pressure_r2SCAN_ang3": -5.9, "clean_fault_r2SCAN": {"energy_mJ_per_m2": 670, "expansion_along_the_normal_ang": 0.15, "volume_for_each_site_ang3": 18.16}, "perfect_crystal_r2SCAN": {"space_group": "Im-3m (229)", "unstrained_cell_to_which_the_indices_refer": {"a_ang": 3.304, "b_ang": 3.304, "c_ang": 3.304, "alpha": 90.0, "beta": 90.0, "gamma": 90.0}, "bulk_modulus_at_fixed_shape_and_sites_GPa": 174}, "structures_r2SCAN": {"about": "The atoms are those nearest the guest, in Å from it, with z along the fault's normal.", "cell_ang": [[7.629, -5.395, 0.0], [1.907, 10.79, 0.0], [-1.431, 0.0, 21.181]], "at_a_height_of_-1.25_ang": ["Cu 0.000 0.000 0.000", "Nb -0.992 -1.323 -2.170", "Nb 0.991 1.341 -2.167", "Nb 0.878 -2.590 0.202", "Nb -0.872 2.610 0.210", "Nb -2.860 0.052 0.145", "Nb 2.862 -0.046 0.144", "Nb 1.368 0.049 2.544", "Nb -1.375 -0.021 2.546", "Nb -1.897 1.369 -2.157", "Nb 1.908 -1.357 -2.156", "Nb -1.923 -2.631 0.202", "Nb 1.918 2.653 0.206", "Nb -0.469 -2.760 2.712", "Nb 0.464 2.771 2.720", "Nb 2.372 -2.685 2.637", "Nb -2.379 2.715 2.642", "Nb 0.003 0.007 -4.479", "Nb -0.024 -4.019 -2.121", "Nb 0.015 4.043 -2.123", "Nb 3.833 1.348 -2.141", "Nb -3.845 -1.328 -2.138", "Nb -3.807 2.702 0.173", "Nb -4.238 -0.007 2.663", "Nb -3.330 -2.713 2.701", "Nb 3.333 2.731 2.706", "Nb 0.482 -1.327 4.973", "Nb -0.492 1.345 4.975", "Nb 0.937 -2.675 -4.453", "Nb -0.932 2.690 -4.456"], "at_the_reference": ["Cu 0.000 0.000 0.000", "Nb 0.950 1.340 -2.316", "Nb -0.950 -1.340 2.316", "Nb 0.955 1.340 2.320", "Nb -0.955 -1.340 -2.320", "Nb -0.946 2.690 0.000", "Nb 2.852 0.000 -0.002", "Nb 0.946 -2.690 0.000", "Nb -2.852 0.000 0.002", "Nb -1.895 1.343 2.311", "Nb 1.895 -1.343 -2.311", "Nb -1.897 1.343 -2.314", "Nb 1.897 -1.343 2.314", "Nb 1.898 2.681 0.000", "Nb -1.898 -2.681 0.000", "Nb 0.001 0.000 -4.657", "Nb -0.001 0.000 4.657", "Nb -0.001 4.039 -2.324", "Nb 0.001 -4.039 2.324", "Nb -0.003 4.041 2.322", "Nb 3.811 1.344 2.323", "Nb -3.811 -1.344 -2.323", "Nb 0.003 -4.041 -2.322", "Nb 3.813 1.345 -2.322", "Nb -3.813 -1.345 2.322", "Nb 3.815 -2.697 0.000"]}, "run_times": ["r²SCAN relaxation of the perfect crystal, in the DFT code (1 atoms): 10 s on 8 vCPUs (AMD EPYC).", "r²SCAN single points of the perfect crystal, in the DFT code (9 atoms): 92 s on 8 vCPUs (AMD EPYC).", "r²SCAN relaxations and single points along a slip, in the DFT code (9 atoms): 544 s on 16 vCPUs (AMD EPYC).", "a search of a guest's sites and forms on the learned potential PET-MAD (108 atoms): 34 s on 16 vCPUs (Intel Xeon).", "r²SCAN runs of the wide cell without a guest, in the DFT code, 2 runs (108 atoms): 439 to 1,141 s each on 16 vCPUs (AMD EPYC, Intel Xeon).", "r²SCAN relaxation and single point of a guest at one site, in the DFT code, 5 runs (108 atoms): 1,394 to 3,941 s each on 16 vCPUs (AMD EPYC, Intel Xeon).", "PBEsol search for the perfect crystal's volume, in the DFT code (1 atoms): 4 s on 8 vCPUs (AMD EPYC).", "PBEsol single points on r²SCAN's structures, in the DFT code, 3 runs (108 atoms): 707 to 811 s each on 16 vCPUs (AMD EPYC 9755, Intel Xeon 6975P-C).", "RPBE search for the perfect crystal's volume, in the DFT code (1 atoms): 4 s on 8 vCPUs (AMD EPYC).", "RPBE single points on r²SCAN's structures, in the DFT code, 3 runs (108 atoms): 693 to 883 s each on 16 vCPUs (AMD EPYC 9755, Intel Xeon 6975P-C)."]}